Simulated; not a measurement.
{"material": "amorphous Si₇₅Al₁₆Y₉ oxide", "family": "silicate, aluminate and oxynitride glasses", "design": {"Al": 16, "Mg": 0, "Sr": 0, "La": 0, "Y": 9, "Sc": 0, "Ta": 0, "Ti": 0, "nitrogen": 0}, "nominal_atomic_percent": {"Si": 26.09, "Al": 5.57, "Y": 3.13, "O": 65.22}, "method": "One small cell of this glass, which a learned potential quenched from the melt. r²SCAN in the DFT code relaxed the atoms without spin, in a cell whose volume the potential had set, and HSE06 was run on the result. A gap lies between a cell's highest filled and lowest empty levels at Γ, so tail and defect states count. The formation energy is from the elements' crystals and O₂ and N₂ molecules, with no correction. The quench is many orders of magnitude faster than any real melt's, and the glass has no hydrogen or pores, so a deposited film may be denser or lighter. This composition may crystallise or unmix when it is really melted.", "check_against_measurements": "None of these values has been checked against measurements.", "atoms_in_the_cell": {"Al": 4, "O": 51, "Si": 21, "Y": 2}, "shows_crystalline_order": false, "formation_energy_ev_per_atom": -2.983, "r2scan_gap_ev": 4.509, "hse06_gap_ev": 5.657, "relaxation": {"converged": true, "steps": 5, "energy_change_ev": -0.107, "largest_force_left_ev_per_angstrom": 0.051}, "structure_from_the_learned_potential": {"cubic_cell_side_angstrom": 10.452, "positions_angstrom": {"Al": [[1.617, 5.106, 4.752], [2.485, 7.088, 1.03], [8.894, 3.004, 8.487], [4.613, 5.917, 6.558]], "O": [[7.406, 9.162, 4.934], [4.678, 3.349, 8.964], [0.651, 6.086, 3.763], [2.522, 7.726, 9.877], [9.512, 10.048, 0.509], [9.694, 1.566, 5.572], [1.366, 0.776, 6.698], [6.251, 6.62, 1.91], [5.966, 5.328, 10.139], [4.735, 8.781, 9.109], [6.103, 5.067, 7.489], [5.0, 4.542, 5.344], [2.829, 4.102, 3.919], [6.395, 9.35, 7.251], [3.88, 0.429, 5.908], [8.462, 2.725, 1.606], [5.365, 4.088, 2.02], [9.828, 3.574, 9.848], [0.463, 7.344, 6.639], [5.545, 0.813, 9.014], [0.048, 4.303, 1.906], [2.825, 0.216, 3.464], [9.579, 1.44, 8.126], [0.802, 6.66, 1.23], [7.165, 1.011, 3.382], [2.753, 8.484, 7.26], [3.693, 5.719, 1.139], [1.85, 8.613, 4.717], [3.134, 1.351, 8.385], [8.264, 7.427, 6.656], [5.245, 9.96, 3.803], [4.469, 2.151, 4.002], [8.82, 6.424, 2.635], [2.961, 8.157, 2.333], [3.12, 2.843, 6.21], [4.004, 6.432, 8.076], [7.389, 8.873, 2.455], [9.582, 8.364, 8.809], [0.857, 9.681, 2.307], [8.493, 3.257, 4.215], [0.505, 3.947, 5.391], [7.313, 9.56, 9.634], [8.771, 3.792, 6.773], [9.599, 0.922, 3.007], [0.477, 1.798, 1.077], [3.828, 1.817, 0.464], [2.709, 6.24, 5.725], [8.335, 7.594, 0.432], [5.885, 7.05, 5.809], [9.712, 9.669, 6.607], [7.282, 3.281, 8.971]], "Si": [[9.6, 3.153, 5.486], [9.92, 3.132, 0.922], [2.856, 1.331, 6.818], [2.126, 9.197, 3.201], [6.849, 9.875, 3.604], [3.927, 3.407, 4.919], [5.349, 5.464, 1.189], [10.213, 0.725, 6.851], [4.141, 0.545, 4.307], [5.971, 9.741, 8.777], [1.96, 7.714, 6.062], [3.482, 7.839, 8.622], [6.903, 8.289, 6.174], [8.393, 2.01, 3.07], [7.693, 7.365, 1.885], [10.398, 5.912, 2.342], [8.728, 8.931, 10.074], [9.654, 8.188, 7.209], [4.318, 1.81, 9.396], [10.36, 0.354, 1.679], [6.03, 4.258, 8.914]], "Y": [[7.263, 5.118, 5.714], [3.44, 3.369, 1.823]]}}, "structure_relaxed_by_dft": {"cubic_cell_side_angstrom": 10.452, "positions_angstrom": {"Al": [[1.608, 5.112, 4.752], [2.478, 7.113, 1.003], [8.904, 2.993, 8.516], [4.607, 5.932, 6.57]], "O": [[7.423, 9.163, 4.928], [4.695, 3.354, 8.943], [0.641, 6.086, 3.759], [2.519, 7.761, 9.858], [9.508, 10.04, 0.517], [9.69, 1.556, 5.564], [1.37, 0.776, 6.695], [6.247, 6.621, 1.906], [5.981, 5.336, 10.135], [4.742, 8.803, 9.106], [6.128, 5.066, 7.502], [4.98, 4.54, 5.368], [2.827, 4.1, 3.929], [6.401, 9.359, 7.238], [3.883, 0.42, 5.926], [8.448, 2.71, 1.609], [5.363, 4.089, 1.985], [9.832, 3.588, 9.867], [0.47, 7.345, 6.657], [5.577, 0.845, 8.988], [0.034, 4.298, 1.92], [2.825, 0.207, 3.471], [9.592, 1.439, 8.13], [0.798, 6.665, 1.219], [7.128, 1.014, 3.392], [2.778, 8.483, 7.245], [3.693, 5.728, 1.102], [1.838, 8.622, 4.724], [3.144, 1.333, 8.398], [8.277, 7.435, 6.658], [5.237, 9.93, 3.826], [4.477, 2.138, 4.04], [8.816, 6.426, 2.607], [2.95, 8.14, 2.346], [3.119, 2.835, 6.224], [4.031, 6.443, 8.09], [7.378, 8.875, 2.444], [9.594, 8.374, 8.814], [0.854, 9.66, 2.304], [8.498, 3.241, 4.205], [0.497, 3.94, 5.387], [7.324, 9.57, 9.623], [8.758, 3.786, 6.762], [9.558, 0.871, 3.009], [0.446, 1.788, 1.09], [3.843, 1.844, 0.446], [2.69, 6.246, 5.732], [8.334, 7.592, 0.421], [5.908, 7.045, 5.809], [9.715, 9.671, 6.6], [7.293, 3.27, 8.992]], "Si": [[9.595, 3.142, 5.48], [9.906, 3.13, 0.932], [2.862, 1.322, 6.835], [2.125, 9.191, 3.201], [6.838, 9.867, 3.599], [3.908, 3.397, 4.927], [5.342, 5.478, 1.172], [10.218, 0.728, 6.847], [4.138, 0.533, 4.328], [5.982, 9.759, 8.765], [1.96, 7.729, 6.067], [3.496, 7.861, 8.62], [6.917, 8.291, 6.177], [8.38, 1.984, 3.057], [7.686, 7.364, 1.868], [10.396, 5.915, 2.326], [8.73, 8.934, 10.073], [9.668, 8.195, 7.219], [4.337, 1.822, 9.385], [10.355, 0.34, 1.687], [6.05, 4.249, 8.936]], "Y": [[7.256, 5.102, 5.75], [3.419, 3.403, 1.775]]}}, "run_times": ["a learned potential's quench at 7 K/ps in LAMMPS, 4 melts to a run, 4 runs (400 to 402 atoms): 2,913 to 4,844 s each on 4 vCPUs (AMD EPYC, Intel Xeon).", "a learned potential's quench of 6 small cells in LAMMPS (78 atoms): 166 s on 4 vCPUs (AMD EPYC).", "r²SCAN relaxation, 6 runs (78 to 83 atoms): 16 to 62 s each on 16 vCPUs (AMD EPYC, Intel Xeon).", "r²SCAN single point, 6 runs (78 to 83 atoms): 6 to 31 s each on 16 vCPUs (AMD EPYC, Intel Xeon).", "HSE06 single point, 6 runs (78 to 83 atoms): 12 to 67 s each on 16 vCPUs (AMD EPYC, Intel Xeon)."]}